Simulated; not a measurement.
{"formula": "Ga2O(PO4)", "space_group": "P-1", "property": "orbital make-up of the electronic states", "method": {"name": "r²SCAN, with Löwdin's projections of the states", "program": "our DFT code", "known_error": "In our tests on 61 crystals, our DFT code and VASP agreed within 0.05 eV on a centre and 1 point on a share nine times in ten, but another choice of orbitals often changes a share by 10 to 60% of itself, and typically moves a centre by 0.1 eV, or by 0.3 for an early metal's d and 0.7 for a metal's p."}, "notes": ["Our DFT code projects the states on free atoms' orbitals, made orthogonal by Löwdin's method, and our own script averages over energy, so counts and shares are approximate.", "A shell's centre is the mean energy of the middle 80% of its filled states, over all its element's atoms, and its marks are the means around their 10% and 90% points. Its count includes its share of the bonds, so a formally empty shell has one too.", "What a shell has below the lowest energy that is counted, as in the 2s bands of N, O and F, is left out, so its count can be short.", "Energies are from the valence-band top, and states are counted down to −12 eV, or −17 for Ga 4s. A shell may have gaps between its marks, so its centre is a mean and needn't be a level. Weight in a distant band can pull a mark far out, and the centre too.", "The shares of the highest filled and the lowest empty state are means over any states that are degenerate with them. Those within 0.3 eV can differ, since a flatter band nearby can outweigh that state.", "The rest of the states lies in shells that aren't named, such as most elements' outer s, or in no orbital, as between the atoms.", "The remaining notes are on the crystal's structure and ground state.", "The gap in r²SCAN is typically 20 to 30% too narrow, by our tests."], "structure": {"cell": {"a": 4.699, "b": 6.376, "c": 6.627, "alpha": 110.16, "beta": 105.3, "gamma": 101.5}, "sites": [["Ga", "2i", 0.0584, 0.3175, 0.4823], ["Ga", "2i", 0.3523, 0.8696, 0.2526], ["P", "2i", 0.3384, 0.317, 0.1115], ["O", "2i", 0.0765, 0.3031, 0.9129], ["O", "2i", 0.217, 0.1749, 0.2402], ["O", "2i", 0.2519, 0.9234, 0.5308], ["O", "2i", 0.4173, 0.7772, 0.9646], ["O", "2i", 0.4968, 0.582, 0.2894]], "relaxed_in": "r²SCAN", "starting_structure": "a guess, made by putting other elements into another crystal's structure, and relaxing or resizing it with learned potentials"}, "values": {"filled_shells": {"Ga 4s": {"electrons_per_atom": 0.7, "centre_eV": -5.75, "lower_mark_eV": -8.9, "upper_mark_eV": -0.6}, "Ga 4p": {"electrons_per_atom": 0.9, "centre_eV": -4.11, "lower_mark_eV": -7.5, "upper_mark_eV": -0.4}, "P 3p": {"electrons_per_atom": 1.1, "centre_eV": -6.15, "lower_mark_eV": -7.8, "upper_mark_eV": -3.4}, "O 2p": {"electrons_per_atom": 5.0, "centre_eV": -3.6, "lower_mark_eV": -7.3, "upper_mark_eV": -1.3}}, "shares_within_0.3_eV_of_the_valence_band_top_percent": {"O 2p": 55, "Ga 4p": 25, "Ga 4s": 16, "the rest": 4}, "shares_within_0.3_eV_of_the_conduction_band_bottom_percent": {"Ga 4s": 52, "O 2p": 13, "Ga 4p": 11, "P 3p": 2, "the rest": 23}, "shares_of_the_highest_filled_state_percent": {"O 2p": 60, "Ga 4p": 22, "Ga 4s": 15, "the rest": 3}, "shares_of_the_lowest_empty_state_percent": {"Ga 4s": 54, "O 2p": 12, "Ga 4p": 8, "P 3p": 3, "the rest": 24}}, "ground_state": {"method": "r²SCAN", "program": "our DFT code", "energy_above_hull_meV_per_atom": 62, "magnetic_order": "none"}, "run_times": {"this_property": ["Our DFT code, r²SCAN single point with density of states (16 atoms, 150 k-points, 1,300-point k-mesh for the density of states): 41 s on 16 vCPUs (AMD EPYC)."]}}